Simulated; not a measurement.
{"property": "how strain changes a point defect's energies", "host": "bixbyite In2O3", "formula": "In2O3", "defect": "Al on a site of In paired with N on a site of O", "symbol": "Al_In–N_O", "method": "Plane-wave PAW DFT, in a supercell of 160 sites with one k-point away from Γ, Gaussian smearing of 0.01 eV and no symmetry, at 0 K and without vibrations, dispersion or spin–orbit coupling. Each charge starts from its own lowest site, structure and spin, which a search of many sites, rebonded shapes and random moves had found in r²SCAN and HSE06, without strain and with an older build. HSE06 relaxed the atoms to 0.005 eV/Å without strain, and to 0.01 at each strain of the series. DD-r²SCAN and r²SCAN each moved the atoms again, without strain. Each method has its own lattice and elastic constants, and its cutoff's middle is 510 eV in HSE06, 570 eV in DD-r²SCAN and 570 eV in r²SCAN. DD-r²SCAN is a dielectric-dependent global hybrid on r²SCAN, whose 23.2% of exact exchange is the inverse of r²SCAN's optical permittivity. Each relaxed cell was searched for lower electronic states, with an open shell's net spin held. A strained one starts from the unstrained structure and magnetic order, so another form may come lower under strain. Dipoles come from the stress less the perfect supercell's, averaged over the defect's own symmetry. Charged formation energies have Kumagai and Oba's correction, with r²SCAN's static permittivity and its slope in the strain. Their dipoles take the band edge's own slope, in place of the program's estimated offset.", "known_error": "Against measurements, and as a share of their mean size, HSE06 missed the volumes of 12 dopants in Si, Ge, GaAs and diamond by 20% on average, the pressure shifts of 16 levels in Si, Ge, GaAs and InP by 19%, and the traceless dipoles of 6 defects in Si and diamond by 26%, with every clear sign right. Most of those levels' shifts are largely the band's own. No other host was checked, and so no oxide or nitride.", "definitions": "Strain and stress are positive in tension. The conventional cell's a lies along x and its b in the plane of x and y, and tensors are listed as xx, yy, zz, yz, xz and xy. The elastic dipole is minus the formation energy's slope in the strain, with the atoms' chemical potentials fixed. The relaxation volume is that energy's slope in the pressure, where 1 Å³ is 6.24 meV/GPa. It's the crystal's change of volume at a fixed number of sites. An atom's listed neighbours are only its nearest, and may leave out bonds that are over about a tenth longer. A charged defect's values depend on where its electrons go, and have the Fermi level tied to the valence band's top unless they name the conduction band. Where a strain splits either edge, dipoles and slopes take its mean, while the series takes the highest valence state and the lowest conduction one. Under biaxial strain the crystal is a film on the named plane with a free face, and under uniaxial stress a bar along the named direction with free sides, both by linear elasticity. Slopes are for the printed orientation under each equivalent plane or direction. The series takes at each sign the one that lowers the energy most, as if the defect could turn. Each charge is oriented and turned by itself, so the difference of two charges' printed slopes needn't be a level's. The values hold only for the printed form and its copies under the host's symmetry. Any form on an unlike site or along an unlike bond wasn't strained, though it can lie close in energy and have slopes of the other sign.", "notes": ["By the search it can also take the charge -1, +3, +4 and +5, at which it wasn't strained.", "All the methods share a supercell and k-point that needn't have the host's symmetry. Where an unpaired electron has nearly equal orbitals to choose from, that can pick one or turn the dipole."], "host_crystal": {"space_group": "Ia-3", "a_b_c_Å": {"HSE06": [10.139, 10.139, 10.139], "DD-r²SCAN": [10.079, 10.079, 10.079], "r²SCAN": [10.157, 10.157, 10.157]}, "volume_per_atom_Å3": {"HSE06": 13.03, "DD-r²SCAN": 12.8, "r²SCAN": 13.1}, "bulk_modulus_GPa": {"HSE06": 171, "DD-r²SCAN": 186, "r²SCAN": 169}, "elastic_constants_in_HSE06_GPa": {"C11": 260, "C12": 127, "C44": 67}, "band_gap_eV": {"HSE06": 2.64, "DD-r²SCAN": 3.67, "r²SCAN": 1.67}, "gap_under_pressure_meV_per_GPa": {"HSE06": 37.1, "DD-r²SCAN": 35.6, "r²SCAN": 33.7}, "dipole_to_add_per_unit_charge_for_the_conduction_band_in_HSE06_eV": [6.3, 6.3, 6.3, 0.0, 0.0, 0.0]}, "states": [{"charge": 2, "net_spin_μB": 1, "structure_in_HSE06": {"point_group_within_0.04_Å": "1", "in_words": "One N lies between the sites, with 1 O at 1.36 Å and 1 Al at 1.91 Å. One Al has 4 O at 1.85 to 1.96 Å and 1 N at 1.91 Å, and lies 0.46 Å from a site of In, which in the perfect crystal has 6 neighbours at a mean 2.19 Å. A site of O, which in the perfect crystal has 4 neighbours at a mean 2.18 Å, is empty, with 1 In at 2.15 Å, 2 In at 2.34 to 2.38 Å and 1 Al at 2.44 Å from its middle. The host's other largest moves are O by 0.57 Å. The largest moments, in μB, are 0.62 on N and 0.22 on O.", "nearest_atoms_Å": ["N 0.30 -0.59 0.14", "Al 0.32 1.29 0.46", "O 1.08 -0.96 1.19", "O -1.00 1.95 -0.65", "O 1.65 1.92 1.60", "O -0.90 1.59 1.94", "O 1.60 1.65 -0.98", "In 0.45 -2.02 -1.93", "In -1.89 0.58 -2.09", "In -2.28 -2.17 0.27"]}, "Bader_charges_and_volumes_in_HSE06": "N -0.67 e and 14.3 Å³; Al +2.55 e and 3.6 Å³; the perfect host's In +1.97 e and 12.1 Å³; the perfect host's O -1.32 e and 13.6 Å³", "elastic_dipole_eV": {"HSE06": [-4.4, 3.9, -4.8, -3.7, -1.7, -1.4], "DD-r²SCAN": [-5.0, 3.6, -5.3, -3.6, -1.8, -1.6], "r²SCAN": [-4.5, 3.6, -4.6, -3.5, -1.5, -1.7]}, "relaxation_volume_Å3": {"HSE06": -1.7, "DD-r²SCAN": -1.9, "r²SCAN": -1.7}, "relaxation_volume_with_the_Fermi_level_at_the_conduction_band_Å3": {"HSE06": 10.2, "DD-r²SCAN": 9.5, "r²SCAN": 9.1}, "slopes_of_the_formation_energy": {"meV_per_%_of_biaxial_strain": {"(0 0 1)": {"HSE06": -42, "DD-r²SCAN": -40, "r²SCAN": -37}, "(0 1 0)": {"HSE06": 130, "DD-r²SCAN": 139, "r²SCAN": 128}, "(1 0 0)": {"HSE06": -33, "DD-r²SCAN": -33, "r²SCAN": -35}}, "meV_per_%_of_strain_under_uniaxial_stress": {"[1 1 0]": {"HSE06": 5, "DD-r²SCAN": 8, "r²SCAN": 9}, "[1 -1 0]": {"HSE06": -33, "DD-r²SCAN": -35, "r²SCAN": -35}, "[1 0 -1]": {"HSE06": 21, "DD-r²SCAN": 25, "r²SCAN": 23}, "[1 0 1]": {"HSE06": 67, "DD-r²SCAN": 71, "r²SCAN": 64}, "[0 1 -1]": {"HSE06": -60, "DD-r²SCAN": -58, "r²SCAN": -58}, "[0 1 1]": {"HSE06": 38, "DD-r²SCAN": 36, "r²SCAN": 34}}}}, {"charge": 1, "net_spin_μB": 0, "structure_in_HSE06": {"point_group_within_0.1_Å": "1", "in_words": "One N has 1 O at 1.55 Å, 1 Al at 1.93 Å and 2 In at 2.29 Å, and lies 0.68 Å from a site of O, which in the perfect crystal has 4 neighbours at a mean 2.18 Å. One Al has 1 N at 1.93 Å and 5 O at 1.94 to 2.01 Å, and lies 0.19 Å from a site of In, which in the perfect crystal has 6 neighbours at a mean 2.19 Å. The host's other largest moves are O by 0.74 Å.", "nearest_atoms_Å": ["N -0.25 -0.89 -0.27", "Al 0.25 0.89 0.27", "O 0.80 -0.95 0.87", "O -1.03 1.83 -0.83", "O 1.58 1.74 1.42", "O -0.97 1.41 1.75", "O 1.54 1.43 -1.15", "In 0.36 -2.12 -2.10", "In -2.15 -2.14 0.04"]}, "Bader_charges_and_volumes_in_HSE06": "N -1.09 e and 13.7 Å³; Al +2.57 e and 3.6 Å³", "elastic_dipole_eV": {"HSE06": [-11.7, -5.4, -10.6, -1.6, -2.8, -1.0], "DD-r²SCAN": [-12.5, -5.8, -11.3, -1.5, -3.0, -0.9], "r²SCAN": [-11.5, -5.3, -10.3, -1.4, -2.7, -0.9]}, "relaxation_volume_Å3": {"HSE06": -8.6, "DD-r²SCAN": -8.5, "r²SCAN": -8.6}, "relaxation_volume_with_the_Fermi_level_at_the_conduction_band_Å3": {"HSE06": -2.7, "DD-r²SCAN": -2.8, "r²SCAN": -3.2}, "slopes_of_the_formation_energy": {"meV_per_%_of_biaxial_strain": {"(0 0 1)": {"HSE06": 68, "DD-r²SCAN": 69, "r²SCAN": 65}, "(0 1 0)": {"HSE06": 171, "DD-r²SCAN": 179, "r²SCAN": 165}, "(1 0 0)": {"HSE06": 45, "DD-r²SCAN": 45, "r²SCAN": 41}}, "meV_per_%_of_strain_under_uniaxial_stress": {"[1 1 0], [0 1 1]": {"HSE06": 36, "DD-r²SCAN": 35, "r²SCAN": 33}, "[1 -1 0]": {"HSE06": 9, "DD-r²SCAN": 12, "r²SCAN": 11}, "[1 0 -1]": {"HSE06": 21, "DD-r²SCAN": 22, "r²SCAN": 21}, "[1 0 1]": {"HSE06": 94, "DD-r²SCAN": 102, "r²SCAN": 91}, "[0 1 -1]": {"HSE06": -6, "DD-r²SCAN": -4, "r²SCAN": -4}}}}, {"charge": 0, "net_spin_μB": 1, "structure_in_HSE06": {"point_group_within_0.04_Å": "1", "in_words": "One N has 1 Al at 2.01 Å and 2 In at 2.16 to 2.21 Å, and lies 0.28 Å from a site of O, which in the perfect crystal has 4 neighbours at a mean 2.18 Å. One Al has 5 O at 1.96 to 2.02 Å and 1 N at 2.01 Å, and lies on a site of In, which in the perfect crystal has 6 neighbours at a mean 2.18 Å. The largest moments, in μB, are 0.72 on N.", "nearest_atoms_Å": ["N -0.39 0.61 -0.70", "Al 0.39 -0.61 0.70", "O 1.18 -1.84 2.00", "O 1.68 -1.43 -0.56", "O -0.95 0.29 1.90", "O -0.89 -1.95 -0.12", "O 1.64 0.72 1.54", "In 0.37 2.30 -1.81", "In -2.12 -0.54 -1.44"]}, "Bader_charges_and_volumes_in_HSE06": "N -1.31 e and 15.0 Å³; Al +2.57 e and 3.6 Å³", "elastic_dipole_eV": {"HSE06": [-10.1, -8.7, -11.2, 0.2, -0.8, -0.3], "DD-r²SCAN": [-10.6, -9.0, -11.7, 0.2, -0.8, -0.3], "r²SCAN": [-10.2, -8.8, -11.5, 0.2, -0.5, -0.3]}, "relaxation_volume_Å3": {"HSE06": -9.4, "DD-r²SCAN": -9.0, "r²SCAN": -9.6}, "slopes_of_the_formation_energy": {"meV_per_%_of_biaxial_strain": {"(0 0 1)": {"HSE06": 78, "DD-r²SCAN": 78, "r²SCAN": 76}, "(0 1 0)": {"HSE06": 128, "DD-r²SCAN": 132, "r²SCAN": 129}, "(1 0 0)": {"HSE06": 101, "DD-r²SCAN": 101, "r²SCAN": 101}}, "meV_per_%_of_strain_under_uniaxial_stress": {"[1 1 0], [0 1 1]": {"HSE06": 31, "DD-r²SCAN": 31, "r²SCAN": 31}, "[1 -1 0]": {"HSE06": 22, "DD-r²SCAN": 23, "r²SCAN": 22}, "[1 0 -1]": {"HSE06": 33, "DD-r²SCAN": 35, "r²SCAN": 37}, "[1 0 1]": {"HSE06": 54, "DD-r²SCAN": 56, "r²SCAN": 51}, "[0 1 -1]": {"HSE06": 37, "DD-r²SCAN": 37, "r²SCAN": 36}}}}], "levels": [{"transition": "(+2/+1)", "above_the_valence_band_eV": {"HSE06": 1.9, "DD-r²SCAN": 2.34, "r²SCAN": 1.08}, "growth_of_its_distance_from_the_valence_band_meV_per_GPa": {"HSE06": -44, "DD-r²SCAN": -41, "r²SCAN": -43}, "growth_of_its_distance_from_the_conduction_band_meV_per_GPa": {"HSE06": 81, "DD-r²SCAN": 77, "r²SCAN": 76}}, {"transition": "(+1/0)", "notes": ["These charges' lowest forms are different centres, on unlike sites, along unlike axes or with their parts exchanged. So this level and its shifts hold only if the defect can move from one to the other."], "above_the_valence_band_eV": {"HSE06": 1.98, "DD-r²SCAN": 2.21, "r²SCAN": 1.04}, "growth_of_its_distance_from_the_valence_band_meV_per_GPa": {"HSE06": -4, "DD-r²SCAN": -3, "r²SCAN": -7}, "growth_of_its_distance_from_the_conduction_band_meV_per_GPa": {"HSE06": 42, "DD-r²SCAN": 39, "r²SCAN": 41}}], "agreement_of_the_methods": "Each of the defect's volumes and slopes has 3 methods. Of the 33 that aren't close to zero, they agree on every sign, and their range is a median 8% of the largest size. They agree on the order of the charges' volumes.", "series_in_HSE06": {"hydrostatic_pressure": {"volume_change_%": [-1.5, 0.0, 1.5], "pressure_GPa": [2.66, 0.0, -2.47], "band_gap_eV": [2.734, 2.637, 2.543], "charge_+2": {"change_in_formation_energy_meV": [-32, 0, 21], "the_same_at_the_conduction_band_meV": [161, 0, -168], "mean_distance_from_N_to_its_1_nearest_O_Å": [1.359, 1.358, 1.358], "mean_distance_from_Al_to_its_4_nearest_O_Å": [1.894, 1.902, 1.91]}, "charge_+1": {"change_in_formation_energy_meV": [-143, 0, 133], "the_same_at_the_conduction_band_meV": [-46, 0, 39], "mean_distance_from_N_to_its_1_nearest_O_Å": [1.549, 1.55, 1.55], "mean_distance_from_Al_to_its_1_nearest_N_Å": [1.922, 1.928, 1.934]}, "charge_0": {"change_in_formation_energy_meV": [-155, 0, 145], "mean_distance_from_N_to_its_1_nearest_Al_Å": [2.0, 2.009, 2.018], "mean_distance_from_Al_to_its_5_nearest_O_Å": [1.985, 1.997, 2.009]}, "(+2/+1)_above_the_valence_band_eV": [1.788, 1.899, 2.011], "(+1/0)_between_different_centres_above_the_valence_band_eV": [1.965, 1.977, 1.988], "notes": ["At +1.5%, the two levels of the charge +1 are in reverse order, so these forms give it no stable range there, though another of its centres might."]}, "biaxial_strain_on_(0 0 1)_unless_another_is_named": {"strain_%": [-2.0, -1.0, 0.0, 1.0, 2.0], "stress_GPa": [-5.54, -2.7, 0.0, 2.56, 4.99], "volume_change_per_unit_strain": 1.02, "band_gap_eV": [2.72, 2.685, 2.637, 2.558, 2.467], "rise_of_the_valence_top_beyond_its_mean_slope_meV": [38, 15, 0, 13, 33], "charge_+2": {"plane": ["(0 1 0)", "(0 1 0)", null, "(0 0 1)", "(0 0 1)"], "change_in_formation_energy_meV": [-213, -105, 0, -21, -42], "the_same_at_the_conduction_band_meV": [-48, -10, 0, -180, -383], "mean_distance_from_N_to_its_1_nearest_O_Å": [1.36, 1.359, 1.358, 1.359, 1.36], "mean_distance_from_Al_to_its_4_nearest_O_Å": [1.885, 1.894, 1.902, 1.907, 1.912]}, "charge_+1": {"plane": ["(0 1 0)", "(0 1 0)", null, "(1 0 0)", "(1 0 0)"], "change_in_formation_energy_meV": [-322, -159, 0, 55, 110], "the_same_at_the_conduction_band_meV": [-240, -112, 0, -25, -61], "mean_distance_from_N_to_its_1_nearest_O_Å": [1.545, 1.547, 1.55, 1.548, 1.533], "mean_distance_from_Al_to_its_1_nearest_N_Å": [1.93, 1.929, 1.928, 1.934, 1.923]}, "charge_0": {"plane": ["(0 1 0)", "(0 1 0)", null, "(0 0 1)", "(0 0 1)"], "change_in_formation_energy_meV": [-277, -134, 0, 75, 144], "mean_distance_from_N_to_its_1_nearest_Al_Å": [2.001, 2.004, 2.009, 2.018, 2.028], "mean_distance_from_Al_to_its_5_nearest_O_Å": [1.98, 1.988, 1.997, 2.003, 2.009]}, "(+2/+1)_above_the_valence_band_eV": [1.789, 1.844, 1.899, 1.975, 2.05], "(+1/0)_between_different_centres_above_the_valence_band_eV": [2.022, 2.002, 1.977, 1.997, 2.011], "notes": ["At +2%, the two levels of the charge +1 are in reverse order, so these forms give it no stable range there, though another of its centres might."]}, "uniaxial_stress_along_[1 1 0]_unless_another_is_named": {"strain_%": [-1.0, 0.0, 1.0], "stress_GPa": [-1.81, 0.0, 1.74], "volume_change_per_unit_strain": 0.35, "band_gap_eV": [2.654, 2.637, 2.612], "rise_of_the_valence_top_beyond_its_mean_slope_meV": [5, 0, 3], "charge_+2": {"direction": ["[1 0 1]", null, "[0 1 -1]"], "change_in_formation_energy_meV": [-59, 0, -56], "the_same_at_the_conduction_band_meV": [-26, 0, -107], "mean_distance_from_N_to_its_1_nearest_O_Å": [1.359, 1.358, 1.356], "mean_distance_from_Al_to_its_4_nearest_O_Å": [1.901, 1.902, 1.903]}, "charge_+1": {"direction": ["[1 0 1]", null, "[0 1 -1]"], "change_in_formation_energy_meV": [-93, 0, -7], "the_same_at_the_conduction_band_meV": [-76, 0, -33], "mean_distance_from_N_to_its_1_nearest_O_Å": [1.548, 1.55, 1.545], "mean_distance_from_Al_to_its_1_nearest_N_Å": [1.929, 1.928, 1.912]}, "charge_0": {"direction": ["[1 0 1]", null, "[1 -1 0]"], "change_in_formation_energy_meV": [-54, 0, 20], "mean_distance_from_N_to_its_1_nearest_Al_Å": [2.004, 2.009, 2.015], "mean_distance_from_Al_to_its_5_nearest_O_Å": [1.995, 1.997, 1.998]}, "(+2/+1)_above_the_valence_band_eV": [1.865, 1.899, 1.948], "(+1/0)_between_different_centres_above_the_valence_band_eV": [2.015, 1.977, 2.004]}}, "run_times": ["HSE06 relaxation and search for lower states of the perfect supercell, in the DFT code (160 atoms): 33 s on one H200.", "HSE06 relaxation and search for lower states, in the DFT code, 3 runs (160 atoms): 38 to 48 s each on one H100.", "HSE06 relaxations and searches for lower states under strain of the perfect supercell, in the DFT code (160 atoms): 53 s on one H100.", "HSE06 relaxations and searches for lower states under strain of the perfect supercell, in the DFT code, 6 runs (160 atoms): 51 to 116 s each on one H200.", "HSE06 relaxations and searches for lower states under strain, in the DFT code, 3 runs (160 atoms): 258 to 285 s each on one H100.", "DD-r²SCAN relaxation and search for lower states of the perfect supercell, in the DFT code (160 atoms): 50 s on one H100.", "DD-r²SCAN relaxation and search for lower states, in the DFT code, 3 runs (160 atoms): 52 to 62 s each on one H100.", "r²SCAN relaxation and search for lower states of the perfect supercell, in the DFT code (160 atoms): 91 s on 16 vCPUs (AMD EPYC).", "r²SCAN relaxation and search for lower states, in the DFT code, 3 runs (160 atoms): 362 to 753 s each on 16 vCPUs (Intel Xeon)."]}